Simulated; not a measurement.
{"property": "energy of slip along a plane", "host": "MoC", "host_structure": "WC-type", "slip": "slip by 1/3[2 -1 -1 0] on (0 1 -1 0)", "series": ["The slip by 1/3[2 -1 -1 0] on (0 1 -1 0) in WC-type crystals", "Slip in WC-type MoC"], "definition": "It's the generalised stacking-fault energy: the excess over the perfect crystal, for each unit of area, as the crystal above a plane slips on that below. Its highest value is the unstable fault energy, and isn't a dislocation's Peierls barrier. On the straight path the atoms and the cell relax only along the normal. Its second half mirrors its first. On the free path they also relax sideways, at right angles to the vector. No atom relaxes along the vector, and the plane keeps its smallest cell, so a lower route may exist. This slip was chosen for its wide gap and short vector, and needn't be one that the crystal uses.", "method": "r²SCAN, with plane waves and PAW, in a leaning periodic cell of 18 atoms with no vacuum, and one slip plane in its 23 Å. The learned potential PET-MAD mapped 121 shifts, up to 1.0 Å to either side of the straight path, in each of 2 gaps between atomic planes, and chose the gap. Its lowest route gave the free path's starts. The plane waves faded out smoothly about a cutoff of 450 eV, with Gaussian smearing of 0.2 eV, and energies are taken to zero width. It was relaxed on 12×11×1 k-points, and its energy is on 20×19×2. The DFT code's search for lower electronic states ran on each final structure, and included magnetic ones. PBEsol, RPBE and LDA repeated the highest points as single points on r²SCAN's structures, at 390, 390 and 390 eV. The structures were scaled by 0.994 for PBEsol, 1.006 for RPBE and 0.989 for LDA, which brings the pure host to that functional's own volume. There is no spin–orbit coupling, and no vibration or temperature. Neighbours are listed out to 2.68 Å, or to 1.22 times the nearest one's distance if that is more.", "known_errors": "The energy of slip hasn't been checked against measurements. Cells half as long again moved six curves' tops by 0.3% on average. A search on a wider grid, with about four times the points, found no lower unbroken path for any of 20 curves drawn at random.", "geometry_r2SCAN": {"vector_in_the_printed_cells_ang": [0.0, -2.912, 0.0], "its_length_ang": 2.912, "gap_between_the_atomic_planes_ang": 1.681}, "straight_path": {"highest_energy_mJ_per_m2": {"r2SCAN": 4202, "PBEsol": 4135, "RPBE": 3879, "LDA": 4241}, "agreement": "The methods agree on the sign. They span 362, or 9% of their mean size.", "its_share_of_the_vector": 0.5, "steepest_slope_r2SCAN_GPa": 45.07, "curve_r2SCAN": {"share_of_the_vector": [0.1, 0.2, 0.3, 0.4, 0.5], "energy_mJ_per_m2": [417, 1514, 2797, 3801, 4202], "restoring_stress_GPa": [27.69, 44.29, 41.09, 25.85, 0.0], "expansion_along_the_normal_ang": [0.03, 0.08, 0.15, 0.21, 0.25], "shortest_distance_across_the_plane_ang": ["Mo–C 2.22", "Mo–C 2.31", "Mo–C 2.44", "Mo–C 2.61", "Mo–Mo 2.76"]}, "at_the_highest_point_r2SCAN": {"on_the_coarser_mesh_mJ_per_m2": 4163, "nearest_inequivalent_atoms": [{"element": "Mo", "height_ang": -3.5, "neighbours_ang": "2 C at 2.180, 4 C at 2.194", "bader_charge_e": 1.37}, {"element": "C", "height_ang": -1.84, "neighbours_ang": "2 Mo at 2.180, 4 Mo at 2.209", "bader_charge_e": -1.32}, {"element": "Mo", "height_ang": -0.96, "neighbours_ang": "4 C at 2.209", "bader_charge_e": 1.2}, {"element": "C", "height_ang": 0.96, "neighbours_ang": "4 Mo at 2.193", "bader_charge_e": -1.27}, {"element": "Mo", "height_ang": 1.8, "neighbours_ang": "6 C at 2.192", "bader_charge_e": 1.36}, {"element": "C", "height_ang": 3.48, "neighbours_ang": "6 Mo at 2.191", "bader_charge_e": -1.33}], "cell_ang": [[2.817, 0.0, 0.0], [0.0, 2.911, 0.0], [0.0, 0.0, 22.943]], "atoms_ang": ["C 1.409 0.000 0.787", "Mo 0.000 1.456 1.628", "C 1.409 1.456 3.308", "Mo 0.000 0.000 4.147", "C 1.409 0.000 5.826", "Mo 0.000 1.456 6.669", "C 1.409 1.456 8.332", "Mo 0.000 0.000 9.213", "C 1.409 1.456 11.134", "Mo 0.000 0.000 11.973", "C 1.409 0.000 13.649", "Mo 0.000 1.456 14.488", "C 1.409 1.456 16.170", "Mo 0.000 0.000 17.007", "C 1.409 0.000 18.689", "Mo 0.000 1.456 19.529", "C 1.409 1.456 21.209", "Mo 0.000 0.000 22.050"]}}, "free_path": "It leapt 1.4 Å sideways between two points, past a ridge that wasn't calculated, so it gives no barrier.", "perfect_crystal_r2SCAN": {"space_group": "P-6m2 (187)", "unstrained_cell_to_which_the_indices_refer": {"a_ang": 2.912, "b_ang": 2.912, "c_ang": 2.817, "alpha": 90.0, "beta": 90.0, "gamma": 120.0}, "bulk_modulus_at_fixed_shape_and_sites_GPa": 365, "atoms": [{"element": "C", "neighbours_ang": "6 Mo at 2.193", "bader_charge_e": -1.34}, {"element": "Mo", "neighbours_ang": "6 C at 2.193", "bader_charge_e": 1.34}]}, "run_times": ["r²SCAN relaxation of the perfect crystal, in the DFT code (2 atoms): 25 s on 8 vCPUs (AMD EPYC).", "a search of paths of slip on the learned potential PET-MAD (10 atoms): 41 s on 16 vCPUs (AMD EPYC).", "r²SCAN single points of the perfect crystal, in the DFT code (18 atoms): 186 s on 8 vCPUs (AMD EPYC).", "r²SCAN relaxations and single points along a slip, in the DFT code, 4 runs (18 atoms): 239 to 3,235 s each on 16 vCPUs (AMD EPYC 9755, Intel Xeon 6975P-C).", "PBEsol search for the perfect crystal's volume, in the DFT code (2 atoms): 7 s on 8 vCPUs (AMD EPYC).", "PBEsol single points on r²SCAN's structures, in the DFT code (18 atoms): 176 s on 16 vCPUs (Intel Xeon).", "RPBE search for the perfect crystal's volume, in the DFT code (2 atoms): 6 s on 8 vCPUs (AMD EPYC).", "RPBE single points on r²SCAN's structures, in the DFT code (18 atoms): 319 s on 16 vCPUs (Intel Xeon).", "LDA search for the perfect crystal's volume, in the DFT code (2 atoms): 6 s on 8 vCPUs (AMD EPYC).", "LDA single points on r²SCAN's structures, in the DFT code (18 atoms): 126 s on 16 vCPUs (AMD EPYC)."]}